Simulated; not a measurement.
{"material": "amorphous Si₈₀La₁₀Mg₁₀ oxide", "family": "silicate, aluminate and oxynitride glasses", "design": {"Al": 0, "Mg": 10, "Sr": 0, "La": 10, "Y": 0, "Sc": 0, "Ta": 0, "Ti": 0, "nitrogen": 0}, "nominal_atomic_percent": {"Si": 28.07, "La": 3.51, "Mg": 3.51, "O": 64.91}, "method": "One small cell of this glass, which a learned potential quenched from the melt. r²SCAN in the DFT code relaxed the atoms without spin, in a cell whose volume the potential had set, and HSE06 was run on the result. A gap lies between a cell's highest filled and lowest empty levels at Γ, so tail and defect states count. The formation energy is from the elements' crystals and O₂ and N₂ molecules, with no correction. The quench is many orders of magnitude faster than any real melt's, and the glass has no hydrogen or pores, so a deposited film may be denser or lighter. This composition may crystallise or unmix when it is really melted.", "check_against_measurements": "None of these values has been checked against measurements.", "atoms_in_the_cell": {"La": 4, "Mg": 2, "O": 52, "Si": 22}, "shows_crystalline_order": false, "formation_energy_ev_per_atom": -3.015, "r2scan_gap_ev": 4.683, "hse06_gap_ev": 5.8, "relaxation": {"converged": true, "steps": 12, "energy_change_ev": -0.107, "largest_force_left_ev_per_angstrom": 0.026}, "structure_from_the_learned_potential": {"cubic_cell_side_angstrom": 10.666, "positions_angstrom": {"La": [[6.59, 1.773, 5.195], [3.14, 6.566, 0.04], [4.868, 8.394, 4.874], [8.788, 9.367, 6.062]], "Mg": [[4.476, 4.705, 7.011], [3.087, 9.592, 7.238]], "O": [[3.127, 7.754, 6.408], [0.962, 10.641, 9.785], [3.315, 5.814, 8.294], [0.301, 9.498, 5.964], [0.687, 5.908, 3.928], [3.707, 7.907, 2.923], [9.195, 3.34, 0.02], [4.975, 1.311, 1.425], [0.717, 7.805, 9.808], [6.195, 5.725, 1.607], [3.701, 3.61, 1.614], [7.415, 5.575, 3.967], [9.211, 7.537, 8.422], [8.304, 3.084, 5.588], [0.169, 4.053, 5.689], [1.472, 5.968, 1.4], [5.457, 0.683, 8.822], [7.197, 9.195, 8.704], [0.418, 0.59, 3.986], [4.85, 2.778, 7.199], [2.074, 8.838, 0.934], [7.535, 3.565, 2.222], [0.852, 6.677, 7.44], [3.204, 10.487, 2.535], [0.71, 2.67, 9.382], [9.417, 3.607, 7.926], [2.412, 3.895, 3.932], [2.884, 1.352, 8.444], [9.508, 1.871, 2.271], [2.489, 5.266, 5.963], [7.316, 6.936, 10.191], [9.427, 9.843, 2.386], [1.383, 8.939, 3.556], [4.166, 2.0, 3.762], [5.239, 4.251, 3.585], [8.991, 8.849, 0.043], [5.863, 5.698, 6.148], [9.845, 7.213, 2.084], [5.089, 9.551, 6.984], [2.532, 1.649, 0.347], [8.468, 0.454, 4.399], [4.545, 2.851, 9.873], [7.359, 8.113, 1.897], [8.644, 5.578, 6.282], [9.988, 4.549, 2.19], [7.261, 0.319, 6.904], [7.273, 7.743, 5.415], [5.006, 7.725, 0.458], [2.714, 10.345, 5.421], [5.588, 10.539, 3.782], [10.527, 5.325, 9.493], [2.861, 8.942, 9.074]], "Si": [[1.628, 9.165, 10.047], [6.427, 7.178, 0.9], [8.95, 8.497, 1.652], [3.974, 2.33, 0.634], [3.807, 3.51, 3.244], [10.635, 6.79, 8.784], [10.111, 3.725, 9.38], [1.264, 10.053, 4.777], [9.616, 0.561, 3.254], [4.453, 1.932, 8.505], [0.191, 5.936, 2.351], [2.6, 8.977, 2.493], [1.719, 1.429, 9.627], [1.368, 4.772, 4.851], [9.081, 3.326, 1.663], [6.208, 10.242, 7.901], [8.139, 8.153, 9.516], [6.62, 4.78, 2.832], [4.521, 0.646, 2.877], [7.281, 6.099, 5.523], [2.436, 6.488, 7.087], [9.314, 4.062, 6.345]]}}, "structure_relaxed_by_dft": {"cubic_cell_side_angstrom": 10.666, "positions_angstrom": {"La": [[6.628, 1.764, 5.199], [3.217, 6.595, 0.09], [4.846, 8.362, 4.853], [8.776, 9.328, 6.112]], "Mg": [[4.541, 4.7, 7.097], [3.089, 9.558, 7.205]], "O": [[3.127, 7.728, 6.403], [0.958, 10.65, 9.768], [3.346, 5.807, 8.317], [0.251, 9.466, 5.886], [0.695, 5.919, 3.916], [3.682, 7.877, 2.87], [9.197, 3.335, 0.01], [4.94, 1.289, 1.448], [0.673, 7.833, 9.862], [6.113, 5.762, 1.605], [3.691, 3.597, 1.622], [7.408, 5.582, 3.939], [9.213, 7.531, 8.443], [8.305, 3.12, 5.584], [0.174, 4.052, 5.66], [1.499, 5.959, 1.391], [5.444, 0.648, 8.844], [7.195, 9.159, 8.664], [0.439, 0.596, 3.955], [4.869, 2.771, 7.246], [2.111, 8.857, 0.897], [7.521, 3.612, 2.17], [0.886, 6.703, 7.51], [3.174, 10.477, 2.564], [0.713, 2.684, 9.373], [9.436, 3.649, 7.917], [2.426, 3.931, 3.923], [2.887, 1.35, 8.467], [9.47, 1.898, 2.297], [2.47, 5.275, 5.987], [7.342, 6.927, 10.217], [9.426, 9.859, 2.391], [1.35, 8.918, 3.507], [4.142, 1.99, 3.778], [5.243, 4.236, 3.567], [8.954, 8.887, 0.044], [5.892, 5.625, 6.142], [9.89, 7.24, 2.045], [5.077, 9.546, 6.972], [2.506, 1.656, 0.362], [8.495, 0.441, 4.428], [4.542, 2.83, 9.902], [7.387, 8.085, 1.922], [8.672, 5.6, 6.246], [9.994, 4.571, 2.167], [7.242, 0.332, 6.917], [7.248, 7.721, 5.404], [5.063, 7.807, 0.415], [2.691, 10.283, 5.397], [5.57, 10.528, 3.798], [10.531, 5.334, 9.525], [2.828, 8.915, 9.034]], "Si": [[1.626, 9.17, 10.027], [6.436, 7.207, 0.908], [8.96, 8.513, 1.651], [3.957, 2.31, 0.657], [3.812, 3.495, 3.25], [10.643, 6.802, 8.831], [10.117, 3.741, 9.382], [1.249, 10.025, 4.735], [9.625, 0.575, 3.27], [4.462, 1.911, 8.533], [0.214, 5.952, 2.333], [2.584, 8.969, 2.471], [1.713, 1.435, 9.634], [1.379, 4.793, 4.853], [9.076, 3.346, 1.66], [6.191, 10.231, 7.889], [8.134, 8.149, 9.523], [6.6, 4.799, 2.807], [4.495, 0.629, 2.902], [7.285, 6.088, 5.503], [2.459, 6.48, 7.123], [9.328, 4.086, 6.326]]}}, "run_times": ["a learned potential's quench at 7 K/ps in LAMMPS, 4 melts to a run, 4 runs (399 atoms): 3,033 to 3,108 s each on 4 vCPUs (AMD EPYC).", "a learned potential's quench of 6 small cells in LAMMPS (80 atoms): 210 s on 4 vCPUs (AMD EPYC).", "r²SCAN relaxation, 6 runs (80 to 82 atoms): 30 to 78 s each on 16 vCPUs (Intel Xeon).", "r²SCAN single point, 6 runs (80 to 82 atoms): 9 to 14 s each on 16 vCPUs (Intel Xeon).", "HSE06 single point, 6 runs (80 to 82 atoms): 14 to 39 s each on 16 vCPUs (AMD EPYC, Intel Xeon)."]}